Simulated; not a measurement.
{"material": "R-3m Bi₂Te₃(0001) on Pnma YCuS₂(001)", "family": "junctions of semiconductors and insulators", "design": {"substrate": "YCuS2", "film": "Bi2Te3", "fit": 1}, "method": "One abrupt interface between two stoichiometric slabs in vacuum, at 0 K, with the film strained to the substrate. Indices are on the axes of each space group's standard setting. Each crystal was relaxed beforehand in r²SCAN+rVV10 in VASP. The learned potential PET-MAD ranked its faces and endings, and with D3 chose the arrangement, and but for magnetic metals and some other magnets set the film's thinning and inner displacements and each slab's far face, which DFT holds as they are. r²SCAN+rVV10 in our DFT code (PAW, 480 eV, dipole correction) relaxed up to 6 Å on each side of the interface, and the same atoms of each slab alone, for up to three pairs of endings. The values are those of the pair with the highest work of separation less the cost of its two cuts, which is the potential's less what the bare slabs gain in DFT. Band edges are those of the unstrained bulk crystals in HSE06, plus any spin–orbit shift, lined up by the atoms' potentials in each slab's middle, and followed to the interface along any field there. The spin–orbit shifts of Bi₂Te₃ are HSE06's own, on that build. They're how far the whole zone's edges move, against the mean potential, when the coupling is turned on. The spin–orbit shifts of YCuS₂ are from r²SCAN in VASP.", "check_against_measurements": {"summary": "The valence offsets were compared with published measurements on 103 pairs, whatever face was measured, and the conduction offsets on 40, many of them derived from measured gaps. They were 0.91 and 0.93 eV off (root mean square). Half of the valence offsets were within 0.38 eV, but 19 missed by over 1 eV, and the worst by 3.9 eV. Sorted afterwards, those with a face that is said to be made neutral by a partly filled plane, or with a warning of a field, did no better than predicting no change, and those with a gap of over 6 eV were about 1.2 eV off. The work and the dipole are unchecked. About a fifth of the library was added after this comparison: most of its magnets, ordered alloys and semimetals, every crystal of over 24 atoms, and those with Pr, Nd or a noble gas.", "properties": {"valence offset": {"bar": "missed, with a mean error in a change of 0.92 eV, against a bar of 0.35 and 1.76 for predicting no change", "least_change_taken_as_resolved": "0.95 eV"}, "conduction offset": {"bar": "missed, with a mean error in a change of 0.70 eV, against a bar of 0.35 and 1.42 for predicting no change", "least_change_taken_as_resolved": "0.95 eV"}}}, "known_limit": "Our DFT code often warns that a k-mesh, which is shifted off Γ, lacks the crystal's symmetry. For 107 bulk crystals with that warning, the HSE06 gaps were within 0.1 eV of VASP's. Its effect on the slabs is untested.", "warnings": ["Nothing tests how far the two crystals would react in time, or whether this interface could be grown. Other faces, endings or oxygen contents can give very different values."], "caution": "Some of these results are doubtful; see the notes after them.", "substrate": {"formula": "YCuS2", "space_group": "Pnma", "lattice_lengths_A": [13.398, 3.93, 6.229], "face": "(001)", "cells_in_the_ending": 1, "outer_planes_before_relaxing": "Cu, S₂ at 0.8 Å, Y₂ at 2.3 Å (the cut goes through a plane of S₄, and leaves it partly filled, with S₂)", "on_the_relaxed_bare_face": "each element's outermost atom lies at a depth of 0.0 Å for Cu, 0.3 Å for S and 1.8 Å for Y", "hse06_gap_eV": 2.65, "r2scan_rvv10_gap_without_spin_orbit_coupling_eV": 1.89, "spin_orbit_coupling_included": true, "bare_ionisation_energy_eV": 6.17, "bare_electron_affinity_eV": 3.52}, "film": {"formula": "Bi2Te3", "space_group": "R-3m", "lattice_lengths_A": [4.393, 4.393, 31.582], "face": "(0001)", "cells_in_the_ending": 1, "outer_planes_before_relaxing": "Te, Bi at 1.7 Å", "on_the_relaxed_bare_face": "each element's outermost atom lies at a depth of 0.0 Å for Te and 1.7 Å for Bi", "note": "The lattice lengths are the unstrained crystal's, and the bare levels the strained film's.", "hse06_gap_eV": 0.08, "r2scan_rvv10_gap_without_spin_orbit_coupling_eV": 0.72, "spin_orbit_coupling_included": true, "bare_ionisation_energy_eV": 5.41, "bare_electron_affinity_eV": 5.32}, "fit": "6 cells of Bi₂Te₃(0001) on 2 of YCuS₂(001), with [10-10] along [010], in 105.3 Å² and 186 atoms; the film is strained by +3.3% and +1.7% in the plane and −3.1% along its normal", "values": {"valence_offset_eV": 0.43, "conduction_offset_eV": -2.13, "work_of_separation_J_per_m2": 0.25, "shortest_distance_across_A": 2.65, "interface_dipole_eV": -0.33, "alignment": "straddling (type I), with the lower conduction edge in Bi₂Te₃ and the higher valence edge in Bi₂Te₃"}, "standard_errors": {}, "definitions": {"valence_offset_eV": "The film's valence edge less the substrate's.", "conduction_offset_eV": "The film's conduction edge less the substrate's.", "work_of_separation_J_per_m2": "The energy to part the interface into two relaxed slabs, with the film still strained.", "shortest_distance_across_A": "The shortest distance between an atom of the substrate and one of the film.", "interface_dipole_eV": "How far joining raises the film's levels against the substrate's, from where a common vacuum level puts them."}, "search": ["the learned potential PET-MAD, with D3's dispersion, relaxed 32 placings, and has a work of separation of 0.29 J/m² for this one", "YCuS₂ ends, before relaxing and in one cell of its face, in Cu, S₂ at 0.8 Å, Y₂ at 2.3 Å (the cut goes through a plane of S₄, and leaves it partly filled, with S₂)", "Bi₂Te₃ ends, before relaxing and in one cell of its face, in Te, Bi at 1.7 Å"], "other_endings": [], "bonding": "shortest distance across 2.65 Å (Te–Cu, the film's atom first); contacts within 1.17 times their covalent radii and 0.7 Å of both atoms' shortest: Te–Cu 1.9 per nm² at 2.65–2.67 Å", "structure": {"cell_A": [[7.86, 0.0, 0.0], [0.0, 13.398, 0.0], [0.0, 0.0, 64.0]], "symbols": "Cu S S Y Y Cu S S S S Cu Y Y Cu S S S S Cu Y Y Cu S S S S Cu Y Y Cu S S S S Cu Y Y Cu S S S S Cu Y Y S S Cu Cu S S Y Y Cu S S S S Cu Y Y Cu S S S S Cu Y Y Cu S S S S Cu Y Y Cu S S S S Cu Y Y Cu S S S S Cu Y Y S S Cu Te Bi Te Bi Te Te Bi Te Bi Te Te Bi Te Bi Te Te Bi Te Bi Te Te Bi Te Bi Te Te Bi Te Bi Te Te Bi Te Bi Te Te Bi Te Bi Te Te Bi Te Bi Te Te Bi Te Bi Te Te Bi Te Bi Te Te Bi Te Bi Te Te Bi Te Bi Te Te Bi Te Bi Te Te Bi Te Bi Te Te Bi Te Bi Te Te Bi Te Bi Te Te Bi Te Bi Te", "substrate_atoms": 96, "positions_from_the_learned_potential_A": [[2.94, 6.17, 7.04], [0.98, 7.31, 7.43], [2.94, 3.99, 7.33], [2.94, 8.26, 9.11], [0.98, 4.75, 8.85], [0.98, 0.52, 10.17], [0.98, 9.41, 10.47], [2.94, 6.09, 10.57], [2.95, 12.85, 10.55], [0.98, 2.71, 10.62], [0.98, 7.27, 11.36], [0.98, 11.58, 12.09], [2.95, 1.8, 12.18], [2.95, 6.09, 12.91], [2.95, 10.66, 13.62], [0.98, 0.51, 13.68], [0.98, 7.21, 13.7], [2.95, 3.96, 13.76], [2.95, 12.78, 14.48], [2.95, 8.49, 15.22], [0.98, 4.91, 15.28], [0.98, 0.62, 16.01], [0.98, 9.43, 16.74], [2.95, 6.18, 16.79], [2.95, 12.88, 16.82], [0.98, 2.73, 16.87], [0.98, 7.32, 17.6], [0.98, 11.6, 18.33], [2.95, 1.79, 18.39], [2.95, 6.08, 19.13], [2.95, 10.66, 19.85], [0.98, 0.51, 19.91], [0.98, 7.21, 19.93], [2.95, 3.96, 19.99], [2.94, 12.79, 20.69], [2.95, 8.5, 21.43], [0.98, 4.88, 21.53], [0.97, 0.63, 22.25], [0.97, 9.41, 22.97], [2.95, 6.16, 23.07], [2.95, 12.82, 23.02], [0.96, 2.74, 23.21], [0.98, 7.23, 23.44], [0.99, 11.49, 24.71], [2.94, 1.55, 24.55], [2.95, 10.52, 26.08], [1.02, 0.51, 26.15], [2.94, 12.67, 26.78], [6.87, 6.17, 7.04], [4.91, 7.31, 7.43], [6.87, 3.99, 7.33], [6.87, 8.26, 9.11], [4.91, 4.75, 8.85], [4.91, 0.52, 10.17], [4.91, 9.41, 10.47], [6.87, 6.09, 10.57], [6.88, 12.85, 10.55], [4.91, 2.71, 10.62], [4.91, 7.27, 11.36], [4.91, 11.58, 12.09], [6.88, 1.8, 12.18], [6.88, 6.09, 12.91], [6.88, 10.66, 13.62], [4.91, 0.51, 13.68], [4.91, 7.21, 13.7], [6.88, 3.96, 13.76], [6.88, 12.78, 14.48], [6.88, 8.49, 15.22], [4.91, 4.91, 15.28], [4.91, 0.62, 16.01], [4.91, 9.43, 16.74], [6.88, 6.18, 16.79], [6.88, 12.88, 16.82], [4.91, 2.73, 16.87], [4.91, 7.32, 17.6], [4.91, 11.6, 18.33], [6.88, 1.79, 18.39], [6.88, 6.08, 19.13], [6.88, 10.66, 19.85], [4.91, 0.51, 19.91], [4.91, 7.21, 19.93], [6.88, 3.96, 19.99], [6.88, 12.8, 20.69], [6.88, 8.49, 21.42], [4.91, 4.88, 21.53], [4.92, 0.62, 22.25], [4.92, 9.41, 22.97], [6.88, 6.15, 23.07], [6.88, 12.81, 23.02], [4.92, 2.73, 23.21], [4.91, 7.23, 23.44], [4.91, 11.49, 24.71], [6.87, 1.52, 24.56], [6.88, 10.75, 26.22], [4.86, 0.51, 26.15], [6.87, 12.91, 26.86], [4.02, 0.56, 56.96], [5.34, 2.79, 55.31], [6.67, 0.56, 53.29], [4.07, 0.55, 51.3], [5.39, 2.79, 49.64], [6.66, 0.55, 46.73], [0.12, 2.79, 45.07], [5.37, 2.79, 43.09], [6.69, 0.55, 41.1], [0.15, 2.79, 39.45], [5.35, 2.79, 36.53], [6.67, 0.55, 34.87], [4.12, 0.56, 32.91], [5.38, 2.86, 30.85], [6.79, 0.46, 29.33], [4.02, 5.02, 56.96], [5.34, 7.26, 55.31], [6.67, 5.02, 53.29], [4.07, 5.02, 51.3], [5.39, 7.25, 49.64], [6.66, 5.02, 46.73], [0.12, 7.25, 45.07], [5.37, 7.25, 43.09], [6.69, 5.02, 41.1], [0.15, 7.25, 39.45], [5.35, 7.25, 36.53], [6.67, 5.02, 34.87], [4.06, 4.96, 32.88], [5.37, 7.25, 30.88], [6.71, 5.04, 29.17], [0.09, 2.79, 56.96], [1.41, 5.02, 55.31], [2.74, 2.79, 53.29], [0.14, 2.79, 51.3], [1.46, 5.02, 49.64], [2.73, 2.79, 46.73], [4.05, 5.02, 45.07], [1.44, 5.02, 43.09], [2.76, 2.79, 41.1], [4.08, 5.02, 39.45], [1.42, 5.02, 36.53], [2.74, 2.79, 34.87], [0.11, 2.84, 32.91], [1.47, 5.02, 30.81], [2.8, 2.79, 29.16], [4.02, 9.49, 56.96], [5.34, 11.72, 55.31], [6.67, 9.49, 53.29], [4.07, 9.49, 51.3], [5.39, 11.72, 49.64], [6.66, 9.49, 46.73], [0.12, 11.72, 45.07], [5.37, 11.72, 43.09], [6.69, 9.49, 41.1], [0.15, 11.72, 39.45], [5.35, 11.72, 36.53], [6.67, 9.49, 34.87], [4.06, 9.46, 32.9], [5.43, 11.67, 30.94], [6.68, 9.42, 29.25], [0.09, 7.26, 56.96], [1.41, 9.49, 55.31], [2.74, 7.26, 53.29], [0.14, 7.25, 51.3], [1.46, 9.49, 49.64], [2.73, 7.25, 46.73], [4.05, 9.49, 45.07], [1.44, 9.48, 43.09], [2.76, 7.25, 41.1], [4.08, 9.49, 39.45], [1.42, 9.49, 36.53], [2.74, 7.25, 34.87], [0.16, 7.27, 32.86], [1.4, 9.42, 30.86], [2.79, 7.26, 29.18], [0.09, 11.72, 56.96], [1.41, 0.56, 55.31], [2.74, 11.72, 53.29], [0.14, 11.72, 51.3], [1.46, 0.55, 49.64], [2.73, 11.72, 46.73], [4.05, 0.55, 45.07], [1.44, 0.55, 43.09], [2.76, 11.72, 41.1], [4.08, 0.55, 39.45], [1.42, 0.55, 36.53], [2.74, 11.72, 34.87], [0.18, 11.73, 32.9], [1.54, 0.6, 30.94], [2.82, 11.85, 29.31]], "relaxed_positions_A": [[2.94, 6.17, 7.04], [0.98, 7.31, 7.43], [2.94, 3.99, 7.33], [2.94, 8.26, 9.11], [0.98, 4.75, 8.85], [0.98, 0.52, 10.17], [0.98, 9.41, 10.47], [2.94, 6.09, 10.57], [2.95, 12.85, 10.55], [0.98, 2.71, 10.62], [0.98, 7.27, 11.36], [0.98, 11.58, 12.09], [2.95, 1.8, 12.18], [2.95, 6.09, 12.91], [2.95, 10.66, 13.62], [0.98, 0.51, 13.68], [0.98, 7.21, 13.7], [2.95, 3.96, 13.76], [2.95, 12.78, 14.48], [2.95, 8.49, 15.22], [0.98, 4.91, 15.28], [0.98, 0.62, 16.01], [0.98, 9.43, 16.74], [2.95, 6.18, 16.79], [2.95, 12.88, 16.82], [0.98, 2.73, 16.87], [0.98, 7.32, 17.6], [0.98, 11.6, 18.33], [2.95, 1.79, 18.39], [2.95, 6.08, 19.13], [2.95, 10.66, 19.85], [0.98, 0.51, 19.91], [0.98, 7.21, 19.93], [2.95, 3.96, 19.99], [2.95, 12.79, 20.69], [2.95, 8.5, 21.44], [0.98, 4.89, 21.52], [0.97, 0.61, 22.24], [0.97, 9.42, 22.97], [2.95, 6.16, 23.08], [2.94, 12.81, 23.01], [0.96, 2.72, 23.18], [0.98, 7.22, 23.43], [0.98, 11.5, 24.7], [2.94, 1.56, 24.53], [2.95, 10.53, 26.09], [1.02, 0.54, 26.16], [2.94, 12.71, 26.77], [6.87, 6.17, 7.04], [4.91, 7.31, 7.43], [6.87, 3.99, 7.33], [6.87, 8.26, 9.11], [4.91, 4.75, 8.85], [4.91, 0.52, 10.17], [4.91, 9.41, 10.47], [6.87, 6.09, 10.57], [6.88, 12.85, 10.55], [4.91, 2.71, 10.62], [4.91, 7.27, 11.36], [4.91, 11.58, 12.09], [6.88, 1.8, 12.18], [6.88, 6.09, 12.91], [6.88, 10.66, 13.62], [4.91, 0.51, 13.68], [4.91, 7.21, 13.7], [6.88, 3.96, 13.76], [6.88, 12.78, 14.48], [6.88, 8.49, 15.22], [4.91, 4.91, 15.28], [4.91, 0.62, 16.01], [4.91, 9.43, 16.74], [6.88, 6.18, 16.79], [6.88, 12.88, 16.82], [4.91, 2.73, 16.87], [4.91, 7.32, 17.6], [4.91, 11.6, 18.33], [6.88, 1.79, 18.39], [6.88, 6.08, 19.13], [6.88, 10.66, 19.85], [4.91, 0.51, 19.91], [4.91, 7.21, 19.93], [6.88, 3.96, 19.99], [6.88, 12.79, 20.69], [6.88, 8.49, 21.43], [4.91, 4.89, 21.52], [4.91, 0.6, 22.24], [4.92, 9.42, 22.97], [6.88, 6.16, 23.08], [6.88, 12.81, 23.02], [4.92, 2.72, 23.18], [4.91, 7.22, 23.43], [4.91, 11.5, 24.71], [6.87, 1.54, 24.54], [6.88, 10.75, 26.24], [4.86, 0.54, 26.16], [6.87, 12.92, 26.84], [4.04, 0.55, 56.99], [5.36, 2.78, 55.34], [6.68, 0.55, 53.32], [4.09, 0.55, 51.33], [5.4, 2.78, 49.67], [6.68, 0.55, 46.76], [0.14, 2.78, 45.1], [5.39, 2.78, 43.12], [6.71, 0.55, 41.13], [0.16, 2.78, 39.47], [5.37, 2.78, 36.56], [6.69, 0.55, 34.9], [4.12, 0.55, 32.92], [5.38, 2.83, 30.89], [6.78, 0.46, 29.32], [4.04, 5.02, 56.99], [5.36, 7.25, 55.34], [6.68, 5.02, 53.32], [4.09, 5.01, 51.33], [5.4, 7.25, 49.67], [6.68, 5.01, 46.76], [0.14, 7.25, 45.1], [5.39, 7.25, 43.12], [6.71, 5.01, 41.13], [0.16, 7.25, 39.47], [5.37, 7.25, 36.56], [6.69, 5.01, 34.9], [4.06, 4.96, 32.89], [5.38, 7.26, 30.9], [6.71, 5.02, 29.21], [0.11, 2.78, 56.99], [1.43, 5.02, 55.34], [2.75, 2.78, 53.32], [0.16, 2.78, 51.33], [1.47, 5.02, 49.67], [2.75, 2.78, 46.76], [4.07, 5.01, 45.1], [1.46, 5.01, 43.12], [2.78, 2.78, 41.13], [4.09, 5.02, 39.47], [1.44, 5.01, 36.56], [2.76, 2.78, 34.9], [0.12, 2.83, 32.92], [1.48, 5.02, 30.84], [2.79, 2.79, 29.2], [4.04, 9.48, 56.99], [5.36, 11.72, 55.34], [6.68, 9.48, 53.32], [4.09, 9.48, 51.33], [5.4, 11.71, 49.67], [6.68, 9.48, 46.76], [0.14, 11.71, 45.1], [5.39, 11.71, 43.12], [6.71, 9.48, 41.13], [0.16, 11.71, 39.47], [5.37, 11.71, 36.56], [6.69, 9.48, 34.9], [4.06, 9.45, 32.9], [5.42, 11.68, 30.95], [6.67, 9.42, 29.25], [0.11, 7.25, 56.99], [1.43, 9.48, 55.34], [2.75, 7.25, 53.32], [0.16, 7.25, 51.33], [1.47, 9.48, 49.67], [2.75, 7.25, 46.76], [4.07, 9.48, 45.1], [1.46, 9.48, 43.12], [2.78, 7.25, 41.13], [4.09, 9.48, 39.47], [1.44, 9.48, 36.56], [2.76, 7.25, 34.9], [0.17, 7.27, 32.86], [1.41, 9.43, 30.88], [2.78, 7.26, 29.2], [0.11, 11.72, 56.99], [1.43, 0.55, 55.34], [2.75, 11.72, 53.32], [0.16, 11.71, 51.33], [1.47, 0.55, 49.67], [2.75, 11.71, 46.76], [4.07, 0.55, 45.1], [1.46, 0.55, 43.12], [2.78, 11.71, 41.13], [4.09, 0.55, 39.47], [1.44, 0.55, 36.56], [2.76, 11.71, 34.9], [0.17, 11.72, 32.91], [1.53, 0.57, 30.96], [2.81, 11.84, 29.29]], "largest_force_eV_per_A": 0.037}, "notes_on_the_results": {"warnings": ["YCuS₂'s bare levels, and so the dipole, are those of its partly filled plane, and may be far from a real surface's. So may the line-up, where the crystals hardly bond.", "Spin–orbit coupling may close or invert Bi₂Te₃'s gap, so its edges may be out by a few tenths of an eV.", "The comparison with measurements had no search of the whole zone, and took every spin–orbit shift from r²SCAN, so it doesn't test how the edges of Bi₂Te₃ are found here."]}, "run_times": ["structure search with the learned potential PET-MAD and D3 (186 atoms): 281 s on 16 vCPUs (AMD EPYC).", "r²SCAN+rVV10 potentials and edges of a bulk crystal in our DFT code, 2 runs (5 to 16 atoms): 5 to 7 s each on 16 vCPUs (AMD EPYC).", "HSE06 band edges of a bulk crystal in our DFT code, 2 runs (5 to 16 atoms): 10 s each on 16 vCPUs (AMD EPYC).", "r²SCAN+rVV10 relaxation of a slab in our DFT code, 3 runs (90 to 186 atoms): 93 to 493 s each on 16 vCPUs (Intel Xeon).", "r²SCAN+rVV10 single point of a slab in our DFT code (186 atoms): 217 s on 60 vCPUs (Intel Xeon).", "r²SCAN+rVV10 single point of a slab in our DFT code, 2 runs (90 to 96 atoms): 102 to 131 s each on 16 vCPUs (Intel Xeon).", "HSE06 band edges of YCuS₂, at listed points and over the zone, in our DFT code (16 atoms): 17 s on 16 vCPUs (AMD EPYC).", "HSE06 band edges of Bi₂Te₃, at listed points and over the zone, in our DFT code (5 atoms): 14 s on 16 vCPUs (AMD EPYC).", "HSE06 band edges of Bi₂Te₃ over the zone, without and with spin–orbit coupling, each started from r²SCAN, in our DFT code (5 atoms): 174 s on 16 vCPUs (Intel Xeon)."]}